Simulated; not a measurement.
{"material": "I4/mmm Bi₂O₂Se(103) on P-4m2 AlInP₂(100) [zincblende (110)]", "family": "junctions of semiconductors and insulators", "design": {"substrate": "AlInP2", "film": "Bi2O2Se", "fit": 1}, "method": "One abrupt interface between two stoichiometric slabs in vacuum, at 0 K, with the film strained to the substrate. Indices are on the axes of each space group's standard setting. Each crystal was relaxed beforehand in r²SCAN+rVV10 in VASP. The learned potential PET-MAD ranked its faces and endings, and with D3 chose the arrangement, and but for magnetic metals and some other magnets set the film's thinning and inner displacements and each slab's far face, which DFT holds as they are. r²SCAN+rVV10 in our DFT code (PAW, 480 eV, dipole correction) relaxed up to 6 Å on each side of the interface, and the same atoms of each slab alone, for up to three pairs of endings. The values are those of the pair with the highest work of separation less the cost of its two cuts, which is the potential's less what the bare slabs gain in DFT. Band edges are those of the unstrained bulk crystals in HSE06, plus any spin–orbit shift, lined up by the atoms' potentials in each slab's middle, and followed to the interface along any field there. The spin–orbit shifts of Bi₂O₂Se are HSE06's own, on that build. They're how far the whole zone's edges move, against the mean potential, when the coupling is turned on. The spin–orbit shifts of AlInP₂ are from r²SCAN in VASP.", "check_against_measurements": {"summary": "The valence offsets were compared with published measurements on 103 pairs, whatever face was measured, and the conduction offsets on 40, many of them derived from measured gaps. They were 0.91 and 0.93 eV off (root mean square). Half of the valence offsets were within 0.38 eV, but 19 missed by over 1 eV, and the worst by 3.9 eV. Sorted afterwards, those with a face that is said to be made neutral by a partly filled plane, or with a warning of a field, did no better than predicting no change, and those with a gap of over 6 eV were about 1.2 eV off. The work and the dipole are unchecked. About a fifth of the library was added after this comparison: most of its magnets, ordered alloys and semimetals, every crystal of over 24 atoms, and those with Pr, Nd or a noble gas.", "properties": {"valence offset": {"bar": "missed, with a mean error in a change of 0.92 eV, against a bar of 0.35 and 1.76 for predicting no change", "least_change_taken_as_resolved": "0.95 eV"}, "conduction offset": {"bar": "missed, with a mean error in a change of 0.70 eV, against a bar of 0.35 and 1.42 for predicting no change", "least_change_taken_as_resolved": "0.95 eV"}}}, "known_limit": "Our DFT code often warns that a k-mesh, which is shifted off Γ, lacks the crystal's symmetry. For 107 bulk crystals with that warning, the HSE06 gaps were within 0.1 eV of VASP's. Its effect on the slabs is untested.", "warnings": ["Under this face, AlInP₂'s ordered cell has planes with unlike shares of In and Al, where a random alloy's are alike. So its bare levels and the values belong to this ordering and ending, and needn't be the alloy's.", "AlInP₂ is a small ordered cell, which stands for a crystal whose mixed atoms are usually disordered. Its gap and band edges may differ from a random one's by a few tenths of an eV.", "Nothing tests how far the two crystals would react in time, or whether this interface could be grown. Other faces, endings or oxygen contents can give very different values."], "caution": "Some of these results are doubtful; see the notes after them.", "substrate": {"formula": "AlInP2", "space_group": "P-4m2", "lattice_lengths_A": [4.0, 4.0, 5.688], "face": "(100)", "cells_in_the_ending": 1, "outer_planes_before_relaxing": "AlP, InP at 2.0 Å", "on_the_relaxed_bare_face": "each element's outermost atom lies at a depth of 0.0 Å for P, 0.7 Å for Al and 2.1 Å for In", "hse06_gap_eV": 2.19, "r2scan_rvv10_gap_without_spin_orbit_coupling_eV": 1.84, "spin_orbit_coupling_included": true, "bare_ionisation_energy_eV": 5.96, "bare_electron_affinity_eV": 3.77}, "film": {"formula": "Bi2O2Se", "space_group": "I4/mmm", "lattice_lengths_A": [3.884, 3.884, 12.224], "face": "(103)", "cells_in_the_ending": 1, "outer_planes_before_relaxing": "O, BiSe at 0.6 Å, Bi at 0.9 Å, O at 1.4 Å", "on_the_relaxed_bare_face": "each element's outermost atom lies at a depth of 0.0 Å for O, 0.5 Å for Bi and 0.8 Å for Se", "note": "The lattice lengths are the unstrained crystal's, and the bare levels the strained film's.", "hse06_gap_eV": 0.86, "r2scan_rvv10_gap_without_spin_orbit_coupling_eV": 0.85, "spin_orbit_coupling_included": true, "bare_ionisation_energy_eV": 5.44, "bare_electron_affinity_eV": 4.59}, "fit": "2 cells of Bi₂O₂Se(103) on 3 of AlInP₂(100), with [010] along [010], in 68.2 Å² and 140 atoms; the film is strained by +3.0% and +1.0% in the plane and −1.7% along its normal", "values": {"valence_offset_eV": -0.21, "conduction_offset_eV": -1.54, "work_of_separation_J_per_m2": 1.29, "shortest_distance_across_A": 1.73, "interface_dipole_eV": -0.73, "alignment": "staggered (type II), with the lower conduction edge in Bi₂O₂Se and the higher valence edge in AlInP₂"}, "standard_errors": {}, "definitions": {"valence_offset_eV": "The film's valence edge less the substrate's.", "conduction_offset_eV": "The film's conduction edge less the substrate's.", "work_of_separation_J_per_m2": "The energy to part the interface into two relaxed slabs, with the film still strained.", "shortest_distance_across_A": "The shortest distance between an atom of the substrate and one of the film.", "interface_dipole_eV": "How far joining raises the film's levels against the substrate's, from where a common vacuum level puts them."}, "search": ["the learned potential PET-MAD, with D3's dispersion, relaxed 32 placings of 2 pairs of endings, and has a work of separation of 1.31 J/m² for this one", "AlInP₂ ends, before relaxing and in one cell of its face, in AlP, InP at 2.0 Å", "Bi₂O₂Se ends, before relaxing and in one cell of its face, in O, BiSe at 0.6 Å, Bi at 0.9 Å, O at 1.4 Å", "AlInP₂'s indices are on its ordered cell's axes, and its (100) is the (110) face of its parent zincblende"], "other_endings": ["in the same DFT with AlInP₂ ending in InP, AlP at 2.0 Å, which ranks 0.64 J/m² behind: valence offset −0.47 eV, conduction offset −1.80 eV, dipole −0.80 eV and work of separation 0.65 J/m², with a bare ionisation energy of 5.78 eV for AlInP₂ and O–P nearest across (its joined cell's furthest atom, of Se, moved 1.22 Å; less sure, for a rearranged joined cell and the start of a reaction or of mixing)"], "bonding": "shortest distance across 1.73 Å (O–Al, the film's atom first); contacts within 1.17 times their covalent radii and 0.7 Å of both atoms' shortest: O–Al 2.9 per nm² at 1.73–1.82 Å, Se–Al 1.5 per nm² at 2.49 Å, Bi–P 2.9 per nm² at 2.78–2.85 Å", "structure": {"cell_A": [[4.0, 0.0, 0.0], [0.0, 17.064, 0.0], [0.0, 0.0, 56.0]], "symbols": "In P Al P In P Al P In P Al P In P Al P In P Al P In P Al P In P Al P In P Al P In P Al P In P Al P In P Al P In P Al P In P Al P In P Al P In P Al P O Bi Se Bi O O Bi Se Bi O O Bi Se Bi O O Bi Se Bi O O Bi Se Bi O O Bi Se Bi O O Bi Se Bi O O Bi Se Bi O O Bi Se Bi O O Bi Se Bi O O Bi Se Bi O O Bi Se Bi O O Bi Se Bi O O Bi Se Bi O O Bi Se Bi O O Bi Se Bi O", "substrate_atoms": 60, "positions_from_the_learned_potential_A": [[3.99, 16.64, 8.18], [1.99, 3.94, 7.59], [2.0, 2.82, 9.68], [4.0, 1.53, 9.73], [0.0, 17.05, 11.77], [2.0, 4.11, 11.72], [2.0, 2.84, 13.74], [0.0, 1.55, 13.74], [0.0, 0.0, 15.74], [2.0, 4.14, 15.74], [2.0, 2.84, 17.74], [0.0, 1.55, 17.74], [0.0, 0.0, 19.74], [2.0, 4.14, 19.74], [2.01, 2.87, 21.77], [0.0, 1.56, 21.79], [4.0, 17.06, 23.84], [2.03, 4.26, 23.71], [2.07, 2.91, 25.65], [0.06, 1.65, 25.78], [3.99, 5.27, 8.18], [1.99, 9.63, 7.59], [2.0, 8.51, 9.68], [4.0, 7.22, 9.73], [0.0, 5.67, 11.77], [2.0, 9.79, 11.72], [2.0, 8.53, 13.74], [0.0, 7.24, 13.74], [0.0, 5.69, 15.74], [2.0, 9.83, 15.74], [2.0, 8.53, 17.74], [0.0, 7.24, 17.74], [0.0, 5.69, 19.74], [2.0, 9.83, 19.74], [1.99, 8.5, 21.71], [3.99, 7.23, 21.74], [0.03, 5.78, 23.83], [1.97, 9.75, 23.71], [2.04, 8.48, 25.71], [0.04, 7.18, 25.96], [3.99, 10.95, 8.18], [1.99, 15.31, 7.59], [2.0, 14.2, 9.68], [4.0, 12.9, 9.73], [0.0, 11.36, 11.77], [2.0, 15.48, 11.72], [2.0, 14.22, 13.74], [0.0, 12.93, 13.74], [0.0, 11.38, 15.74], [2.0, 15.51, 15.74], [2.0, 14.22, 17.74], [0.0, 12.93, 17.74], [0.0, 11.38, 19.74], [2.0, 15.51, 19.74], [2.0, 14.18, 21.67], [0.0, 12.89, 21.76], [3.96, 11.27, 23.73], [1.99, 15.52, 23.57], [1.82, 14.06, 25.38], [3.86, 12.79, 25.71], [3.99, 6.72, 48.41], [3.98, 4.57, 47.89], [2.12, 1.94, 47.61], [1.69, 7.63, 47.55], [2.01, 5.4, 47.11], [0.06, 4.18, 45.71], [0.03, 1.91, 45.35], [0.26, 7.68, 45.08], [2.02, 4.99, 44.77], [2.09, 2.81, 44.33], [0.11, 1.43, 42.95], [2.11, 7.73, 42.46], [0.11, 4.99, 42.28], [2.11, 2.33, 42.1], [2.11, 0.07, 41.61], [2.11, 7.26, 40.19], [2.11, 5.02, 39.7], [0.11, 2.28, 39.52], [0.11, 8.16, 39.33], [0.11, 5.89, 38.84], [2.11, 4.55, 37.43], [2.11, 2.31, 36.93], [2.1, 8.11, 36.75], [0.11, 5.45, 36.57], [0.11, 3.18, 36.08], [2.11, 1.84, 34.66], [0.11, 8.14, 34.17], [2.1, 5.4, 33.99], [0.11, 2.74, 33.8], [0.11, 0.47, 33.31], [0.1, 7.75, 31.85], [0.03, 5.41, 31.24], [2.18, 2.99, 31.04], [0.1, 17.01, 31.12], [2.11, 6.41, 30.36], [0.08, 5.01, 28.96], [3.82, 2.51, 28.47], [2.1, 0.3, 28.8], [2.09, 5.77, 28.16], [2.17, 3.67, 27.3], [1.99, 15.25, 48.41], [1.98, 13.1, 47.89], [0.12, 10.47, 47.61], [3.69, 16.16, 47.55], [0.01, 13.93, 47.11], [2.06, 12.71, 45.71], [2.03, 10.44, 45.35], [2.26, 16.21, 45.08], [0.02, 13.52, 44.77], [0.09, 11.35, 44.33], [2.11, 9.97, 42.95], [0.11, 16.26, 42.46], [2.1, 13.52, 42.28], [0.11, 10.86, 42.1], [0.11, 8.6, 41.61], [0.11, 15.79, 40.19], [0.11, 13.55, 39.7], [2.1, 10.82, 39.52], [2.11, 16.69, 39.33], [2.11, 14.42, 38.84], [0.11, 13.08, 37.43], [0.11, 10.85, 36.93], [0.11, 16.64, 36.75], [2.11, 13.98, 36.57], [2.11, 11.71, 36.08], [0.11, 10.37, 34.66], [2.11, 16.67, 34.17], [0.11, 13.93, 33.99], [2.11, 11.27, 33.8], [2.11, 9.01, 33.31], [2.11, 16.17, 31.93], [2.11, 13.91, 31.23], [0.14, 11.14, 31.25], [2.1, 8.64, 31.11], [0.09, 14.87, 30.53], [2.21, 13.37, 29.03], [0.38, 11.75, 28.37], [2.26, 9.75, 27.83], [3.39, 15.04, 28.01], [1.72, 15.14, 26.72]], "relaxed_positions_A": [[3.99, 16.64, 8.18], [1.99, 3.94, 7.59], [2.0, 2.82, 9.68], [4.0, 1.53, 9.73], [0.0, 17.05, 11.77], [2.0, 4.11, 11.72], [2.0, 2.84, 13.74], [0.0, 1.55, 13.74], [0.0, 0.0, 15.74], [2.0, 4.14, 15.74], [2.0, 2.84, 17.74], [0.0, 1.55, 17.74], [0.0, 0.0, 19.74], [2.0, 4.14, 19.74], [2.0, 2.87, 21.77], [-0.0, 1.55, 21.8], [3.98, 17.05, 23.83], [2.03, 4.25, 23.72], [2.07, 2.91, 25.66], [0.07, 1.65, 25.8], [3.99, 5.27, 8.18], [1.99, 9.63, 7.59], [2.0, 8.51, 9.68], [4.0, 7.22, 9.73], [0.0, 5.67, 11.77], [2.0, 9.79, 11.72], [2.0, 8.53, 13.74], [0.0, 7.24, 13.74], [0.0, 5.69, 15.74], [2.0, 9.83, 15.74], [2.0, 8.53, 17.74], [0.0, 7.24, 17.74], [0.0, 5.69, 19.74], [2.0, 9.83, 19.74], [2.0, 8.5, 21.71], [4.0, 7.23, 21.75], [0.04, 5.78, 23.84], [1.98, 9.75, 23.73], [2.07, 8.47, 25.72], [0.06, 7.17, 25.99], [3.99, 10.95, 8.18], [1.99, 15.31, 7.59], [2.0, 14.2, 9.68], [4.0, 12.9, 9.73], [0.0, 11.36, 11.77], [2.0, 15.48, 11.72], [2.0, 14.22, 13.74], [0.0, 12.93, 13.74], [0.0, 11.38, 15.74], [2.0, 15.51, 15.74], [2.0, 14.22, 17.74], [0.0, 12.93, 17.74], [0.0, 11.38, 19.74], [2.0, 15.51, 19.74], [2.0, 14.19, 21.68], [-0.0, 12.88, 21.77], [3.97, 11.27, 23.74], [1.97, 15.51, 23.6], [1.81, 14.06, 25.43], [3.82, 12.79, 25.75], [4.01, 6.72, 48.47], [4.0, 4.57, 47.95], [2.15, 1.95, 47.67], [1.71, 7.63, 47.61], [2.04, 5.4, 47.17], [0.08, 4.19, 45.77], [0.06, 1.92, 45.41], [0.29, 7.69, 45.14], [2.04, 5.0, 44.83], [2.12, 2.82, 44.39], [0.13, 1.44, 43.02], [2.14, 7.74, 42.52], [0.13, 5.0, 42.34], [2.14, 2.34, 42.16], [2.13, 0.07, 41.67], [2.13, 7.26, 40.25], [2.14, 5.03, 39.76], [0.13, 2.29, 39.58], [0.14, 8.16, 39.39], [0.13, 5.9, 38.9], [2.13, 4.56, 37.49], [2.14, 2.32, 36.99], [2.13, 8.11, 36.81], [0.14, 5.45, 36.63], [0.13, 3.19, 36.14], [2.13, 1.85, 34.72], [0.14, 8.14, 34.23], [2.13, 5.41, 34.05], [0.14, 2.75, 33.86], [0.13, 0.48, 33.38], [0.11, 7.76, 31.92], [-0.0, 5.4, 31.26], [2.21, 3.0, 31.15], [0.14, 17.06, 31.18], [2.14, 6.42, 30.38], [0.09, 5.01, 28.99], [3.86, 2.5, 28.43], [2.11, 0.33, 28.84], [2.1, 5.77, 28.18], [2.17, 3.65, 27.32], [2.01, 15.25, 48.47], [2.0, 13.11, 47.95], [0.15, 10.48, 47.67], [3.71, 16.17, 47.61], [0.04, 13.93, 47.17], [2.08, 12.72, 45.77], [2.06, 10.45, 45.41], [2.29, 16.22, 45.14], [0.04, 13.53, 44.83], [0.12, 11.35, 44.39], [2.13, 9.97, 43.02], [0.14, 16.27, 42.52], [2.13, 13.53, 42.34], [0.14, 10.87, 42.16], [0.13, 8.6, 41.67], [0.13, 15.8, 40.25], [0.14, 13.56, 39.76], [2.13, 10.82, 39.58], [2.14, 16.69, 39.39], [2.13, 14.43, 38.9], [0.13, 13.09, 37.49], [0.14, 10.85, 36.99], [0.13, 16.65, 36.81], [2.14, 13.99, 36.63], [2.13, 11.72, 36.14], [0.13, 10.38, 34.72], [2.14, 16.67, 34.23], [0.13, 13.94, 34.05], [2.14, 11.28, 33.86], [2.13, 9.01, 33.38], [2.16, 16.2, 31.98], [2.23, 13.95, 31.23], [0.1, 11.16, 31.33], [2.12, 8.65, 31.18], [0.16, 14.93, 30.55], [2.39, 13.41, 29.02], [-0.07, 11.7, 28.39], [2.06, 9.69, 27.89], [3.48, 15.13, 27.99], [1.77, 15.17, 26.76]], "largest_force_eV_per_A": 0.05}, "notes_on_the_results": {"warnings": ["The joined cell has rearranged, moving an atom of O in Bi₂O₂Se by 4.0 Å, and another search could end elsewhere.", "The crystals have begun to react or mix, and the values include that. These atoms have lost at least half of their shortest bonds to their own crystal, and are bonded to the other: 1 Bi of Bi₂O₂Se (from O to P).", "The comparison with measurements had no search of the whole zone, and took every spin–orbit shift from r²SCAN, so it doesn't test how the edges of Bi₂O₂Se are found here."]}, "run_times": ["structure search with the learned potential PET-MAD and D3 (140 atoms): 375 s on 16 vCPUs (AMD EPYC).", "r²SCAN+rVV10 potentials and edges of a bulk crystal in our DFT code, 2 runs (4 to 5 atoms): 5 s each on 16 vCPUs (AMD EPYC).", "HSE06 band edges of a bulk crystal in our DFT code, 2 runs (4 to 5 atoms): 6 to 7 s each on 16 vCPUs (AMD EPYC).", "r²SCAN+rVV10 relaxation of a slab in our DFT code, 5 runs (60 to 140 atoms): 42 to 735 s each on 16 vCPUs (AMD EPYC).", "r²SCAN+rVV10 single point of a slab in our DFT code, 5 runs (60 to 140 atoms): 36 to 268 s each on 16 vCPUs (AMD EPYC).", "HSE06 band edges of AlInP₂, at listed points and over the zone, in our DFT code (4 atoms): 9 s on 16 vCPUs (AMD EPYC).", "HSE06 band edges of Bi₂O₂Se, at listed points and over the zone, in our DFT code (5 atoms): 14 s on 16 vCPUs (AMD EPYC).", "HSE06 band edges of Bi₂O₂Se over the zone, without and with spin–orbit coupling, each started from r²SCAN, in our DFT code (5 atoms): 34 s on 16 vCPUs (Intel Xeon)."]}